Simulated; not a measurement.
{"series": "Local modes of F_O–H_i in bixbyite Sc₂O₃, by charge", "what_changes": "the charge", "about": "These values are gathered from the members' own records, and the series may have further members that aren't given here. A pair of members is compared in the methods that have both. The methods disagree on it if two put it in opposite orders, each by more than any stated margin, and it's otherwise too close to tell if one is within that margin. Signs are counted likewise. A percentage is null where the mean size is within the margin. Agreement between methods doesn't show that they're right.", "quantities": [{"quantity": "the harmonic wavenumber of the highest local vibrational mode of the defect's light atoms and their neighbours, in cm⁻¹", "methods_and_checks": ["Plane-wave PAW DFT in VASP, by finite displacements, in cells of 64 to 224 sites. Each method relaxes the defect itself, on one fixed lattice. A mode counts as local only outside the host's phonon bands, so a defect with none may still vibrate faster than one whose mode lies in a gap between them. Another method's value is for the mode that is highest in r²SCAN, though it may not be that method's own highest. It's r²SCAN's value times their ratio, which may be from a smaller cell or fewer k-points. A small v is a vacancy. For modes of H, r²SCAN passed a check against 43 measured lines, mostly stretches, in Si, Ge, III–V and II–VI compounds and oxides. Taking the anharmonic fundamental where one is given, it was 3.3% off on average and 12% at worst, and its changes between defects in one host were 15% off, with the right sign in all 61 that were over 3%. Ten of those stretches have only a harmonic value, which was 5% too high on average. With the same anharmonic shifts, HSE06 was about 4% off (mostly too high), PBEsol 6% (mostly too low) and RPBE 3%."], "members": [{"member": "-1", "note": "In r²SCAN it lies 100% above the host's phonon bands. The light atom with the largest share is H (98%), which is nearest to Sc at 1.96 Å and Sc at 2.10 Å.", "r²SCAN": 1406.0, "HSE06": 1427.0, "PBEsol": 1339.0, "RPBE": 1382.0}, {"member": "0", "note": "In r²SCAN it lies 99% above the host's phonon bands. The light atom with the largest share is H (98%), which is nearest to Sc at 1.97 Å and Sc at 2.10 Å.", "r²SCAN": 1398.0, "HSE06": 1430.0, "PBEsol": 1332.0, "RPBE": 1369.0}], "agreement": {"margin": 10.0, "all methods": {"on_each_member's_sign": {"agree": 2, "disagree": 0}, "on_each_pair's_order": {"agree": 0, "disagree": 0, "too_close_to_tell": 1}}, "HSE06 against r²SCAN": {"on_each_member's_sign": {"agree": 2, "disagree": 0}, "on_each_pair's_order": {"agree": 0, "disagree": 0, "too_close_to_tell": 1}, "mean_difference": 26.5, "mean_absolute_difference_as_percent_of_the_mean_size": 1.9, "mean_absolute_difference_in_changes_between_members_as_percent_of_their_mean_size": null}, "PBEsol against r²SCAN": {"on_each_member's_sign": {"agree": 2, "disagree": 0}, "on_each_pair's_order": {"agree": 0, "disagree": 0, "too_close_to_tell": 1}, "mean_difference": -66.5, "mean_absolute_difference_as_percent_of_the_mean_size": 4.7, "mean_absolute_difference_in_changes_between_members_as_percent_of_their_mean_size": null}, "RPBE against r²SCAN": {"on_each_member's_sign": {"agree": 2, "disagree": 0}, "on_each_pair's_order": {"agree": 0, "disagree": 0, "too_close_to_tell": 1}, "mean_difference": -26.5, "mean_absolute_difference_as_percent_of_the_mean_size": 1.9, "mean_absolute_difference_in_changes_between_members_as_percent_of_their_mean_size": null}}}]}